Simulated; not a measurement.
{"material": "amorphous Si₉₂Mg₈ oxynitride with 21% N", "family": "silicate, aluminate and oxynitride glasses", "design": {"Al": 0, "Mg": 8, "Sr": 0, "La": 0, "Y": 0, "Sc": 0, "Ta": 0, "Ti": 0, "nitrogen": 21}, "nominal_atomic_percent": {"Si": 33.61, "Mg": 2.92, "O": 50.14, "N": 13.33}, "method": "One small cell of this glass, which a learned potential quenched from the melt. r²SCAN in the DFT code relaxed the atoms without spin, in a cell whose volume the potential had set, and HSE06 was run on the result. A gap lies between a cell's highest filled and lowest empty levels at Γ, so tail and defect states count. The formation energy is from the elements' crystals and O₂ and N₂ molecules, with no correction. The quench is many orders of magnitude faster than any real melt's, and the glass has no hydrogen or pores, so a deposited film may be denser or lighter. This composition may crystallise, unmix or lose nitrogen when it is really melted.", "check_against_measurements": "None of these values has been checked against measurements.", "atoms_in_the_cell": {"Mg": 2, "N": 10, "O": 39, "Si": 26}, "shows_crystalline_order": false, "formation_energy_ev_per_atom": -2.47, "r2scan_gap_ev": 4.547, "hse06_gap_ev": 5.523, "relaxation": {"converged": true, "steps": 5, "energy_change_ev": -0.075, "largest_force_left_ev_per_angstrom": 0.06}, "structure_from_the_learned_potential": {"cubic_cell_side_angstrom": 10.133, "positions_angstrom": {"Mg": [[7.088, 3.774, 2.492], [6.237, 3.982, 7.662]], "N": [[1.196, 3.502, 0.202], [6.056, 6.97, 5.229], [0.868, 2.963, 2.8], [7.529, 2.403, 3.996], [4.395, 4.041, 6.711], [3.41, 2.402, 1.556], [0.748, 6.403, 0.167], [7.533, 2.924, 8.842], [2.743, 3.443, 4.348], [7.864, 8.195, 6.764]], "O": [[7.821, 5.484, 3.746], [3.942, 7.856, 3.946], [4.682, 8.967, 6.372], [6.586, 9.891, 4.752], [1.178, 1.351, 5.231], [5.991, 8.508, 8.815], [4.657, 9.93, 0.593], [5.648, 1.122, 2.63], [2.228, 9.659, 6.906], [9.861, 1.301, 0.957], [7.6, 0.227, 8.466], [9.707, 6.642, 5.422], [3.493, 2.904, 8.937], [2.039, 0.974, 9.839], [3.234, 10.101, 2.71], [7.364, 4.376, 5.964], [8.284, 1.916, 6.532], [7.206, 5.475, 9.66], [2.116, 7.769, 2.087], [1.653, 9.021, 4.363], [0.26, 7.409, 7.834], [3.471, 8.429, 8.891], [2.349, 5.131, 2.093], [5.334, 4.483, 4.27], [3.289, 7.087, 6.483], [9.9, 1.273, 8.506], [4.801, 5.123, 9.011], [9.878, 3.508, 5.174], [2.138, 5.016, 8.298], [8.754, 3.758, 1.086], [0.492, 9.129, 9.936], [5.757, 4.682, 1.465], [10.133, 6.378, 2.791], [9.982, 9.331, 6.043], [8.465, 7.951, 9.4], [9.558, 4.721, 8.797], [8.196, 8.025, 3.969], [5.092, 7.138, 0.557], [5.024, 1.961, 5.022]], "Si": [[8.246, 4.197, 9.629], [2.581, 2.461, 0.038], [0.039, 2.862, 1.335], [9.536, 7.844, 6.528], [8.311, 3.015, 5.349], [9.04, 6.63, 3.931], [4.264, 0.845, 1.827], [3.615, 4.328, 8.143], [4.3, 3.448, 5.152], [3.357, 8.564, 7.29], [6.558, 5.38, 4.86], [1.075, 2.798, 4.501], [2.527, 3.558, 2.616], [4.79, 8.534, 9.871], [0.926, 4.924, 9.392], [7.491, 8.758, 8.346], [1.322, 6.392, 1.803], [8.326, 1.626, 8.129], [5.673, 5.626, 0.208], [2.741, 8.68, 3.242], [0.473, 0.589, 9.808], [6.259, 1.277, 4.159], [1.263, 9.939, 5.626], [7.14, 8.411, 5.189], [10.085, 7.695, 9.42], [4.49, 7.594, 5.442]]}}, "structure_relaxed_by_dft": {"cubic_cell_side_angstrom": 10.133, "positions_angstrom": {"Mg": [[7.074, 3.776, 2.466], [6.216, 3.961, 7.659]], "N": [[1.189, 3.494, 0.208], [6.069, 6.975, 5.237], [0.844, 2.956, 2.797], [7.545, 2.417, 3.981], [4.366, 4.044, 6.698], [3.394, 2.385, 1.539], [0.732, 6.406, 0.191], [7.524, 2.936, 8.838], [2.746, 3.413, 4.312], [7.884, 8.211, 6.775]], "O": [[7.828, 5.482, 3.757], [3.965, 7.834, 3.93], [4.699, 8.988, 6.343], [6.619, 9.905, 4.742], [1.192, 1.34, 5.214], [5.992, 8.489, 8.802], [4.66, 9.912, 0.606], [5.642, 1.138, 2.625], [2.253, 9.68, 6.905], [9.849, 1.302, 0.955], [7.594, 0.23, 8.467], [9.729, 6.629, 5.447], [3.489, 2.915, 8.934], [2.03, 0.975, 9.815], [3.247, 10.104, 2.74], [7.356, 4.371, 5.97], [8.264, 1.905, 6.525], [7.192, 5.477, 9.681], [2.12, 7.772, 2.084], [1.674, 8.987, 4.38], [0.274, 7.432, 7.856], [3.493, 8.443, 8.872], [2.345, 5.127, 2.096], [5.334, 4.489, 4.267], [3.289, 7.119, 6.462], [9.89, 1.283, 8.507], [4.802, 5.116, 8.993], [9.883, 3.496, 5.176], [2.129, 5.032, 8.323], [8.742, 3.765, 1.08], [0.488, 9.136, 9.946], [5.701, 4.645, 1.453], [0.013, 6.372, 2.822], [10.003, 9.318, 6.045], [8.466, 7.96, 9.414], [9.552, 4.728, 8.8], [8.222, 8.028, 4.003], [5.063, 7.123, 0.552], [5.042, 1.973, 5.024]], "Si": [[8.231, 4.209, 9.622], [2.574, 2.456, 0.021], [0.01, 2.858, 1.335], [9.552, 7.843, 6.538], [8.313, 3.012, 5.352], [9.05, 6.623, 3.962], [4.259, 0.838, 1.834], [3.6, 4.337, 8.137], [4.295, 3.446, 5.142], [3.384, 8.589, 7.273], [6.56, 5.378, 4.86], [1.073, 2.786, 4.49], [2.497, 3.537, 2.587], [4.794, 8.523, 9.868], [0.916, 4.923, 9.403], [7.496, 8.761, 8.357], [1.326, 6.391, 1.82], [8.32, 1.63, 8.13], [5.65, 5.606, 0.208], [2.762, 8.67, 3.253], [0.459, 0.6, 9.803], [6.272, 1.294, 4.149], [1.284, 9.929, 5.626], [7.154, 8.43, 5.201], [10.082, 7.706, 9.439], [4.496, 7.603, 5.432]]}}, "run_times": ["a learned potential's quench at 7 K/ps in LAMMPS, 4 melts to a run, 4 runs (398 to 402 atoms): 4,568 to 5,659 s each on 4 vCPUs (AMD EPYC).", "a learned potential's quench of 6 small cells in LAMMPS (77 atoms): 250 s on 4 vCPUs (AMD EPYC).", "r²SCAN relaxation, 6 runs (76 to 82 atoms): 13 to 81 s each on 16 vCPUs (AMD EPYC, Intel Xeon).", "r²SCAN single point, 6 runs (76 to 82 atoms): 5 to 17 s each on 16 vCPUs (AMD EPYC, Intel Xeon).", "HSE06 single point, 6 runs (76 to 82 atoms): 21 to 45 s each on 16 vCPUs (AMD EPYC, Intel Xeon)."]}